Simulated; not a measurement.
{"formula": "Ra4AsI5", "space_group": "Immm", "property": "orbital make-up of the electronic states", "method": {"name": "r²SCAN+rVV10, with Löwdin's projections of the states", "program": "our DFT code", "known_error": "In our tests on 61 crystals, our DFT code and VASP agreed within 0.05 eV on a centre and 1 point on a share nine times in ten, but another choice of orbitals often changes a share by 10 to 60% of itself, and typically moves a centre by 0.1 eV, or by 0.3 for an early metal's d and 0.7 for a metal's p."}, "notes": ["Our DFT code projects the states on free atoms' orbitals, made orthogonal by Löwdin's method, and our own script averages over energy, so counts and shares are approximate.", "A shell's centre is the mean energy of the middle 80% of its filled states, over all its element's atoms, and its marks are the means around their 10% and 90% points. Its count includes its share of the bonds, so a formally empty shell has one too.", "Energies are from the valence-band top, and states are counted down to −17 eV. A shell may have gaps between its marks, so its centre is a mean and needn't be a level. Weight in a distant band can pull a mark far out, and the centre too.", "The shares of the highest filled and the lowest empty state are means over any states that are degenerate with them. Those within 0.3 eV can differ, since a flatter band nearby can outweigh that state.", "The rest of the states lies in shells that aren't named, such as most elements' outer s, or in no orbital, as between the atoms. Most metals' empty p shells aren't projected on, so their neighbours' counts and shares take in part of that weight.", "The empty d shell of Ra is projected on for the shares, and not for the counts.", "The d shell of Ra is wide enough to take in part of the neighbours' states, so its weight in the filled states can be too high.", "These states are calculated without spin–orbit coupling, which would split I 5p.", "The remaining notes are on the crystal's structure and ground state.", "Nearly all the compounds of Ra from which the hull is built are copies of like elements' compounds, so a missing competing phase is likelier than usual.", "The gap of a halide in r²SCAN+rVV10 is typically 25 to 35% too narrow, by our tests."], "caution": "The crystal's structure or ground state is in some doubt; see the notes after the results.", "structure": {"cell": {"a": 5.172, "b": 9.42, "c": 20.255}, "sites": [["Ra", "4g", 0, 0.2664, 0], ["Ra", "4i", 0, 0, 0.3274], ["As", "2c", 0.5, 0.5, 0], ["I", "2b", 0, 0.5, 0.5], ["I", "8l", 0, 0.2347, 0.1724]], "relaxed_in": "r²SCAN+rVV10", "starting_structure": "a guess, made by putting other elements into another crystal's structure, with its cell estimated from like compounds, by learned potentials and a fit to DFT's volumes"}, "values": {"filled_shells": {"As 4s": {"electrons_per_atom": 1.8, "centre_eV": -8.36, "lower_mark_eV": -9.7, "upper_mark_eV": -8.3}, "As 4p": {"electrons_per_atom": 5.0, "centre_eV": -0.46, "lower_mark_eV": -0.9, "upper_mark_eV": -0.1}, "I 5p": {"electrons_per_atom": 5.8, "centre_eV": -3.07, "lower_mark_eV": -3.8, "upper_mark_eV": -2.4}}, "shares_within_0.3_eV_of_the_valence_band_top_percent": {"As 4p": 70, "Ra 6d": 21, "I 5p": 4, "the rest": 6}, "shares_within_0.3_eV_of_the_conduction_band_bottom_percent": {"Ra 6d": 85, "I 5p": 3, "As 4p": 1, "the rest": 10}, "shares_of_the_highest_filled_state_percent": {"As 4p": 76, "Ra 6d": 18, "I 5p": 1, "the rest": 4}, "shares_of_the_lowest_empty_state_percent": {"Ra 6d": 67, "I 5p": 2, "As 4s": 2, "the rest": 29}}, "ground_state": {"method": "r²SCAN+rVV10", "program": "our DFT code", "energy_above_hull_meV_per_atom": 68, "magnetic_order": "none"}, "notes_on_the_results": {"notes": ["The remaining notes are on the crystal's structure and ground state.", "The crystal's relaxation moved far from the starting structure.", "The crystal's relaxation began in space group C2/m with 10 atoms in the primitive cell, and ended within 0.03 Å of the higher symmetry of space group Immm."]}, "run_times": {"this_property": ["Our DFT code, r²SCAN+rVV10 single point with density of states, 2 runs (10 atoms, 75 k-points, 847-point k-mesh for the density of states): 53 s to 2.8 min each on 16 vCPUs.", "Of these, the runs added for the analysis of the shells (methods run: r²SCAN+rVV10) used 45 vCPU-minutes.", "Of these, the runs added for the analysis of the band edges (methods run: r²SCAN+rVV10) used 14 vCPU-minutes.", "A calculation may also rest on runs that weren't added for it."]}}